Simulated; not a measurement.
{"formula": "FrPaO3", "space_group": "Pm-3m", "property": "effective masses", "method": {"name": "r²SCAN without spin–orbit coupling or phonons, as the bare bands' conductivity masses, averaged over each edge's carriers at 300 K", "program": "The DFT code and BoltzTraP2 26.3.1"}, "notes": ["The distance to the next band is the least at one k-point, among the states within 0.1 eV of the edge.", "Spin–orbit coupling splits a degenerate valence top, and in our tests on nine cubic crystals made the holes' density-of-states mass 1.8 times lighter.", "In reality an actinide's 5f bands are much changed by spin–orbit coupling and by correlation, which are left out, so the figures for any edge that is made of them are only a rough guide.", "The remaining notes are on the crystal's structure and ground state.", "Nearly all the compounds of Fr from which the hull is built are copies of like elements' compounds, so a missing competing phase is likelier than usual.", "Few compounds of Pa have been made, so a missing competing phase is likelier than usual.", "Where empty 5f levels set the gap, that in r²SCAN can be far narrower than a hybrid functional's, and we haven't tested it against measurement.", "With spin–orbit coupling a gap in r²SCAN is usually too narrow, so it needn't be nearer the real one than the gap without."], "caution": "Some of these results are doubtful; see the notes after them.", "values": {"electron_mass_mₑ": 16, "electron_density_of_states_mass_mₑ": 15, "effective_density_of_conduction_states_at_300_K_per_cm3": 1.5e+21, "conduction_bottom_at": "R", "distance_to_the_next_conduction_band_eV": 0.11, "hole_mass_mₑ": 0.98, "hole_density_of_states_mass_mₑ": 2.0, "effective_density_of_valence_states_at_300_K_per_cm3": 6.9e+19, "valence_top_at": "Γ", "distance_to_the_next_valence_band_eV": 0.0}, "structure": {"cell": {"a": 4.459}, "sites": [["Fr", "1a", 0, 0, 0], ["Pa", "1b", 0.5, 0.5, 0.5], ["O", "3c", 0, 0.5, 0.5]], "relaxed_in": "r²SCAN", "starting_structure": "a guess, made by putting other elements into another crystal's structure, with its cell estimated from like compounds, by learned potentials and a fit to DFT's volumes"}, "ground_state": {"method": "r²SCAN", "program": "dft", "energy_above_hull_meV_per_atom": 0, "magnetic_order": "none"}, "notes_on_the_results": {"notes": ["Three bands meet at the valence top, to within 5 meV."], "on_the_method": {"known_error": "We have no test on bands as narrow as its electrons', whose masses depend strongly on the functional, and whose real carriers often hop as small polarons."}}, "run_times": {"this_property": ["r²SCAN single point with band energies, 5 runs (5 atoms, 5×5×5 k-mesh): from 3 s (bands at 35 k-points) to 9 s (bands at 320 k-points) on 4 vCPUs, summing to 31 s.", "BoltzTraP2, band interpolation and Boltzmann transport (5 atoms, 10 bands, 113 irreducible k-points): 8 s on 4 vCPUs (AMD EPYC).", "Together these used 2.6 vCPU-minutes."]}}